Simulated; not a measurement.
{"formula": "TaIrSe4", "space_group": "Pmn2_1", "property": "orbital make-up of the electronic states", "method": {"name": "r²SCAN+rVV10, with Löwdin's projections of the states", "program": "our DFT code", "known_error": "In our tests on 61 crystals, our DFT code and VASP agreed within 0.05 eV on a centre and 1 point on a share nine times in ten, but another choice of orbitals often changes a share by 10 to 60% of itself, and typically moves a centre by 0.1 eV, or by 0.3 for an early metal's d and 0.7 for a metal's p."}, "notes": ["Our DFT code projects the states on free atoms' orbitals, made orthogonal by Löwdin's method, and our own script averages over energy, so counts and shares are approximate.", "A shell's centre is the mean energy of the middle 80% of its filled states, over all its element's atoms, and its marks are the means around their 10% and 90% points. Its count includes its share of the bonds, so a formally empty shell has one too.", "Energies are from the valence-band top, and states are counted down to −12 eV, or −17 for Ta 5d and Se 4p. A shell may have gaps between its marks, so its centre is a mean and needn't be a level. Weight in a distant band can pull a mark far out, and the centre too.", "The shares of the highest filled and the lowest empty state are means over any states that are degenerate with them. Those within 0.3 eV can differ, since a flatter band nearby can outweigh that state.", "The rest of the states lies in shells that aren't named, such as most elements' outer s, or in no orbital, as between the atoms. Most metals' empty p shells aren't projected on, so their neighbours' counts and shares take in part of that weight.", "These states are calculated without spin–orbit coupling, which would split Ir 5d, Se 4p and Ta 5d."], "caution": "The crystal's structure or ground state is in some doubt; see the notes after the results.", "structure": {"cell": {"a": 3.6, "b": 11.702, "c": 12.495}, "sites": [["Ir", "2a", 0, 0.0337, 0], ["Ir", "2a", 0, 0.2483, 0.4945], ["Ta", "2a", 0, 0.5509, 1.0028], ["Ta", "2a", 0, 0.7644, 0.4941], ["Se", "2a", 0, 0.062, 0.3943], ["Se", "2a", 0, 0.1839, 0.856], ["Se", "2a", 0, 0.3467, 0.1079], ["Se", "2a", 0, 0.3966, 0.6408], ["Se", "2a", 0, 0.5605, 0.3904], ["Se", "2a", 0, 0.6961, 0.8612], ["Se", "2a", 0, 0.8476, 0.0996], ["Se", "2a", 0, 0.9121, 0.6337]], "relaxed_in": "r²SCAN+rVV10", "starting_structure": "a guess, made by putting other elements into another crystal's structure, and relaxing or resizing it with learned potentials"}, "values": {"filled_shells": {"Ir 5d": {"electrons_per_atom": 7.6, "centre_eV": -3.42, "lower_mark_eV": -5.7, "upper_mark_eV": -1.3}, "Ta 5d": {"electrons_per_atom": 3.8, "centre_eV": null, "lower_mark_eV": null, "upper_mark_eV": -1.2}, "Se 4p": {"electrons_per_atom": 4.3, "centre_eV": -3.42, "lower_mark_eV": -6.0, "upper_mark_eV": -1.1}}, "shares_within_0.3_eV_of_the_valence_band_top_percent": {"Se 4p": 77, "Ta 5d": 12, "Ir 5d": 8, "the rest": 3}, "shares_within_0.3_eV_of_the_conduction_band_bottom_percent": {"Ta 5d": 67, "Se 4p": 20, "Ir 5d": 6, "the rest": 7}, "shares_of_the_highest_filled_state_percent": {"Se 4p": 79, "Ta 5d": 9, "Ir 5d": 9, "the rest": 3}, "shares_of_the_lowest_empty_state_percent": {"Ta 5d": 68, "Se 4p": 19, "Ir 5d": 5, "the rest": 7}}, "ground_state": {"method": "r²SCAN+rVV10", "program": "our DFT code", "energy_above_hull_meV_per_atom": 0, "magnetic_order": "none"}, "notes_on_the_results": {"notes": ["Part of Ta 5d lies far down, among the s bands, which pull its lower mark down to −9.4 eV, and can pull its centre too, which comes out at −3.50 eV, so neither is given as a value.", "The remaining notes are on the crystal's structure and ground state.", "The ground state's band edges weren't searched for again with spin–orbit coupling, so its gap with that may be too wide.", "In r²SCAN+rVV10, a gap as narrow as this crystal's is often half the real one, or less."]}, "run_times": {"this_property": ["Our DFT code, r²SCAN+rVV10 single point with density of states (24 atoms, 72 k-points, 400-point k-mesh for the density of states): 3.5 min on 16 vCPUs (AMD EPYC)."]}}